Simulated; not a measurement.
{"subject": "a clean grain boundary", "material": "Si (diamond)", "boundary": "Σ3 (55-7)/(-1-13)[1-10] asymmetric tilt boundary", "method": "Plane-wave PAW DFT in our DFT code, at 0 K, without vibrations or spin–orbit coupling. The cell is a periodic bicrystal of 244 atoms, with two equivalent boundaries about 17 Å apart. r²SCAN relaxed its atoms (to 0.01 eV/Å, from a shaken start in place of the program's test for saddles) and its third vector, with the other two held at r²SCAN's bulk lattice. The boundary's energy is the bicrystal's excess over the perfect crystal, on the same k-points in the plane. The work of separation is the energy to part one boundary into two faces in the same repeat, so it has no plastic work and no larger reconstruction. The faces are as the cut leaves them, and may keep part of the boundary. r²SCAN relaxed the faces on a coarser mesh, and their energy is on the bicrystal's. The values in HSE06 and PBEsol are single points on r²SCAN's structures, scaled evenly to each method's own bulk volume. The bicrystal's mesh has 3 k-points, a Gaussian smearing of 0.01 eV is extrapolated to none, and the smooth cutoff's middle is 450 eV in r²SCAN, 300 eV in HSE06 and 450 eV in PBEsol. The search for lower electronic states was on for these energies.", "search": "Potentials only proposed the structures. 3,194 trials, many with annealing, varied the grains' slide and the boundary's number of atoms, in repeats of up to 2 coincidence cells. Most ran on Tersoff's and Kumagai's potentials for silicon, scaled to this lattice, and the learned potential PET-MAD ranked the best. The first two searches, which were independent, did not end on the same energy. r²SCAN relaxed 6 candidates, and this is the lowest that ended soundly, or the simplest within 0.003 J/m² plus 0.7% of it. The cut is the weakest that the potential found among 141 flat and wavy ones, with the two weakest compared in r²SCAN.", "lab_check": "Our energies of semiconductors' boundaries have no lab check, as we found no usable measurement in Si or Ge.", "our_tests": "These are of samples from all our crystals. Of 62 boundaries searched again, about three times as long and from other seeds, 4 fell by 3 to 5% in energy and no other by over 1%. In 30, grains 1.7 times as thick changed the energy by 1.3% on average (at most 6.5%), and the excess volume by 0.03 Å (10% of its mean). Relaxing 13 again, with no symmetry and the program's own tolerances and test for saddles, left 12 within 0.5%, while one grain of the other transformed. On six, VASP's r²SCAN was within 3% of our DFT code's in the work of separation, and in the energy within 4%, or 0.003 J/m² for a twin of 0.02.", "doubts": ["Its work of separation is an upper bound, as a larger repeat or a further search may find a weaker cut.", "Some of these results are doubtful; see the notes after them."], "geometry": {"disorientation_deg": 60.0, "lower_grain's_directions": {"x": "[1-10]", "y": "[-7 -7 -10]"}, "r²SCAN_lattice_constants_A": [5.444, 5.444, 5.444], "in_series": ["the misorientation of the (111) twin, on other planes through [1-10], at 80.0° (the plane's inclination to (111))"]}, "boundary_energy_J_m2": {"r²SCAN": 0.64, "HSE06": 0.637, "PBEsol": 0.565}, "work_of_separation_J_m2": {"r²SCAN": 2.53, "HSE06": 2.52, "PBEsol": 2.33}, "agreement": "The methods agree on the sign of the boundary's energy, and span 12% of r²SCAN's value. The methods agree on the sign of the work of separation, and span 8% of r²SCAN's value.", "r²SCAN_plain_faces": {"about": "r²SCAN relaxed the perfect crystal's slab, 14 Å thick or more and in its smallest repeat, at the flat cut on this plane that the potential found weakest. Where the grains' planes differ, it's the mean of their two slabs. The work to those faces is the work of that cleaving less the boundary's energy.", "work_of_cleaving_the_perfect_crystal_J_m2": 3.29, "work_of_separation_to_those_faces_J_m2": 2.65}, "r²SCAN_form": {"about": "A bond joins atoms within 2.95 Å. An atom is disturbed if its nearest shells, of twelve or more atoms, lie, as a root mean square, over a tenth of the shortest bond from their places in either grain. A hole's radius is the distance from its middle to the nearest nucleus. Counts are for one boundary.", "excess_volume_A3_per_A2": 0.37, "repeat_in_coincidence_cells": 2, "repeat's_area_A2": 147.5, "the_boundary's_plane_is": "no mirror or glide plane", "disturbed_atoms_per_nm2": 44.8, "net_bonds_missing_per_nm2": 0.7, "bonds_cut_in_separation_per_nm2": 9.5, "shortest_distances_A": {"bicrystal": {"Si–Si": 2.28}, "bulk": {"Si–Si": 2.36}}, "roomiest_hole's_radius_A": {"bicrystal": 3.09, "bulk": 2.36}}, "r²SCAN_sites": {"about": "The 12 most disturbed of the boundary's unlike sites, and then the bulk's.", "columns": ["element", "height_over_the_boundary_A", "in_each_repeat", "bonds", "shortest_bond_A", "mean_bond_A", "voronoi_volume_A3", "moment_muB"], "rows": [["Si", 0.23, 1, 4, 2.37, 2.39, 22.8, 0.0], ["Si", 0.23, 1, 4, 2.36, 2.39, 22.8, 0.0], ["Si", -1.67, 1, 4, 2.4, 2.43, 23.2, 0.0], ["Si", -1.69, 1, 4, 2.38, 2.42, 23.0, 0.0], ["Si", 0.38, 1, 4, 2.37, 2.38, 21.9, 0.0], ["Si", 0.37, 1, 4, 2.36, 2.38, 21.9, 0.0], ["Si", -1.32, 1, 4, 2.34, 2.36, 20.4, 0.0], ["Si", -1.3, 1, 4, 2.36, 2.38, 21.1, 0.0], ["Si", 0.57, 1, 4, 2.36, 2.39, 21.5, 0.0], ["Si", 2.16, 1, 4, 2.36, 2.39, 21.4, 0.01], ["Si", 2.17, 1, 4, 2.37, 2.4, 21.7, 0.01], ["Si", 0.49, 1, 4, 2.36, 2.37, 20.6, 0.0], ["Si", "bulk", null, 4, 2.36, 2.36, 20.2, 0.0]]}, "band_edges_eV": {"about": "The bicrystal's levels are of its sampled k-points alone, which can miss their extremes by tenths of an eV, and a level within about 0.05 eV of an edge can't be told from it. The grains' edges are the perfect crystal's, aligned by the potentials at the atoms in their middles, and where the grains differ, the edge nearer to midgap is taken, and their offset alone narrows the cell's gap. A level beyond its edge, or a gap wider than the crystal's, comes from that sampling or the thin grains, and means only that no level was found in the gap there.", "r²SCAN": {"gap": 0.65, "the_perfect_crystal's_gap": 0.79, "highest_filled_level_over_the_valence_edge": -0.16, "lowest_empty_level_over_the_conduction_edge": -0.27}, "HSE06": {"gap": 0.91, "the_perfect_crystal's_gap": 1.14, "highest_filled_level_over_the_valence_edge": -0.08, "lowest_empty_level_over_the_conduction_edge": -0.3}, "PBEsol": {"gap": 0.34, "the_perfect_crystal's_gap": 0.48, "highest_filled_level_over_the_valence_edge": -0.15, "lowest_empty_level_over_the_conduction_edge": -0.27}}, "r²SCAN_other_forms": [{"repeat_in_coincidence_cells": 2, "boundary_energy_J_m2": 0.666, "excess_volume_A3_per_A2": 0.21}, {"repeat_in_coincidence_cells": 2, "boundary_energy_J_m2": 0.667, "excess_volume_A3_per_A2": 0.22}], "r²SCAN_structure": {"about": "The relaxed bicrystal, in Cartesian Å. One boundary lies at z = 17.06, and the other at about -1.", "cell": [[7.699, 0.0, 0.0], [-1.925, 19.152, 0.0], [3.835, -8.411, 34.125]], "atoms": ["Si 0.95 6.28 0.16", "Si 4.84 6.28 0.16", "Si 6.74 7.71 0.32", "Si 2.89 7.61 0.34", "Si 1.04 14.39 0.46", "Si 4.76 14.32 0.53", "Si 1.65 12.07 0.69", "Si 4.12 12.03 0.71", "Si -0.98 17.45 0.97", "Si 2.92 17.57 0.97", "Si -0.95 15.13 1.51", "Si 2.90 15.31 1.57", "Si 6.76 1.63 1.64", "Si 2.88 1.65 1.64", "Si 0.95 18.46 1.90", "Si 4.84 18.46 1.97", "Si 4.83 5.01 2.19", "Si 0.96 5.03 2.19", "Si 4.83 2.66 2.50", "Si 0.96 2.68 2.51", "Si 6.74 8.18 2.63", "Si 2.89 8.14 2.64", "Si 1.02 11.52 2.97", "Si 4.75 11.50 2.99", "Si 6.74 5.90 3.24", "Si 2.90 5.87 3.24", "Si 0.98 9.20 3.50", "Si 4.80 9.19 3.51", "Si -0.95 14.77 3.79", "Si 2.88 14.79 3.83", "Si 6.74 12.42 3.95", "Si 2.88 12.45 4.09", "Si 0.96 18.08 4.25", "Si 4.82 18.06 4.29", "Si 0.96 15.76 4.73", "Si 4.82 15.75 4.74", "Si 4.81 2.25 4.83", "Si 0.96 2.25 4.83", "Si 4.81 -0.09 5.20", "Si 0.97 -0.08 5.21", "Si 6.74 5.51 5.52", "Si 2.89 5.50 5.54", "Si 6.74 3.18 5.81", "Si 2.89 3.17 5.82", "Si 0.97 8.82 5.87", "Si 4.81 8.81 5.88", "Si 6.74 12.05 6.32", "Si 2.89 12.07 6.41", "Si 0.96 6.52 6.42", "Si 4.82 6.51 6.43", "Si 6.74 9.76 6.86", "Si 2.89 9.77 6.87", "Si 0.96 15.37 7.04", "Si 4.82 15.36 7.04", "Si 0.94 13.03 7.33", "Si 4.83 13.02 7.34", "Si 4.81 -0.47 7.54", "Si 0.97 -0.47 7.55", "Si 2.89 16.36 7.95", "Si 6.74 16.37 7.96", "Si 6.74 2.79 8.12", "Si 2.89 2.79 8.13", "Si 6.73 0.47 8.53", "Si 2.89 0.47 8.55", "Si 0.95 6.13 8.75", "Si 4.83 6.12 8.75", "Si 0.95 3.79 9.04", "Si 4.82 3.78 9.05", "Si 2.89 9.39 9.21", "Si 6.74 9.39 9.22", "Si 0.95 12.64 9.65", "Si 4.82 12.63 9.66", "Si 2.89 7.08 9.67", "Si 6.74 7.10 9.76", "Si 0.96 10.34 10.20", "Si 4.81 10.33 10.21", "Si 2.88 15.98 10.26", "Si 6.74 15.97 10.27", "Si 2.88 13.65 10.55", "Si 6.74 13.64 10.56", "Si 6.73 0.08 10.87", "Si 2.89 0.09 10.88", "Si 6.73 -2.25 11.25", "Si 2.89 -2.25 11.26", "Si 0.95 3.40 11.35", "Si 4.82 3.39 11.35", "Si 0.95 1.09 11.79", "Si 4.82 1.07 11.83", "Si 2.89 6.70 11.99", "Si 6.74 6.73 12.13", "Si 2.89 4.36 12.26", "Si 6.73 4.38 12.29", "Si 0.97 9.96 12.57", "Si 4.80 9.95 12.58", "Si 2.88 13.28 12.84", "Si 6.73 13.25 12.84", "Si 1.02 7.65 13.09", "Si 4.75 7.63 13.11", "Si 2.88 11.01 13.45", "Si 6.73 10.97 13.45", "Si 6.74 -2.68 13.58", "Si 2.87 -2.66 13.58", "Si 4.82 14.13 13.89", "Si 0.95 14.14 13.89", "Si 8.63 0.69 14.12", "Si 4.82 0.69 14.18", "Si 4.82 -1.65 14.44", "Si 8.64 -1.63 14.44", "Si 2.88 3.84 14.51", "Si 6.72 4.02 14.57", "Si 2.86 1.58 15.11", "Si 6.75 1.70 15.12", "Si 1.65 7.12 15.37", "Si 4.13 7.08 15.40", "Si 1.02 4.84 15.55", "Si 4.73 4.76 15.62", "Si 2.88 11.54 15.74", "Si 6.73 11.44 15.77", "Si 0.94 12.88 15.93", "Si 4.83 12.88 15.93", "Si 4.81 -2.25 16.65", "Si 8.66 -1.83 16.74", "Si 1.07 8.44 17.29", "Si 4.71 8.43 17.29", "Si 6.73 9.72 17.42", "Si 2.83 2.08 17.43", "Si 6.79 2.14 17.44", "Si 2.89 9.94 17.45", "Si 8.69 3.59 17.56", "Si 4.78 3.44 17.64", "Si 2.83 -2.80 17.65", "Si 6.79 -2.80 17.65", "Si 4.82 14.02 17.98", "Si 0.95 14.02 17.98", "Si 6.73 13.38 19.18", "Si 4.12 7.09 19.18", "Si 2.88 13.47 19.19", "Si 1.65 7.12 19.20", "Si 2.17 0.68 19.22", "Si 7.42 0.71 19.23", "Si 6.73 11.02 19.49", "Si 2.89 11.13 19.52", "Si 8.71 4.85 19.54", "Si 4.74 4.81 19.56", "Si 6.76 -1.54 19.64", "Si 2.84 -1.56 19.64", "Si 6.74 4.30 20.75", "Si 4.80 10.54 20.76", "Si 0.97 10.55 20.76", "Si 2.86 4.17 20.83", "Si 4.80 -2.10 20.84", "Si 8.65 -2.24 20.86", "Si 6.80 1.95 21.17", "Si 4.74 8.23 21.18", "Si 2.82 1.86 21.20", "Si 1.03 8.25 21.20", "Si 4.80 -4.46 21.20", "Si 8.65 -4.57 21.23", "Si 6.73 7.66 22.34", "Si 4.81 1.32 22.35", "Si 6.71 -5.09 22.44", "Si 2.90 -5.08 22.44", "Si 8.65 1.34 22.51", "Si 2.90 7.69 22.52", "Si 4.80 11.74 22.81", "Si 0.96 11.74 22.81", "Si 6.73 5.37 22.84", "Si 2.88 5.37 22.86", "Si 8.64 -1.00 22.88", "Si 4.81 -0.98 22.89", "Si 6.73 11.17 24.04", "Si 2.88 11.16 24.05", "Si 4.80 4.79 24.08", "Si 8.66 4.79 24.08", "Si 2.88 -1.57 24.11", "Si 6.73 -1.59 24.12", "Si 6.71 8.84 24.42", "Si 4.78 2.46 24.44", "Si 6.73 -3.92 24.49", "Si 2.88 -3.91 24.49", "Si 2.90 8.86 24.54", "Si 8.67 2.48 24.55", "Si 8.64 8.26 25.66", "Si 6.71 1.88 25.67", "Si 8.65 -4.50 25.72", "Si 4.81 -4.49 25.72", "Si 4.83 8.28 25.76", "Si 2.90 1.90 25.79", "Si 2.88 12.33 26.09", "Si 6.73 12.31 26.10", "Si 8.65 5.96 26.12", "Si 4.80 5.95 26.13", "Si 6.73 -0.42 26.16", "Si 2.88 -0.43 26.17", "Si 4.80 11.72 27.32", "Si 8.67 11.74 27.32", "Si 6.73 5.38 27.34", "Si 2.88 5.37 27.36", "Si 8.65 -1.00 27.40", "Si 4.81 -1.00 27.40", "Si 6.71 3.05 27.69", "Si 8.66 9.40 27.69", "Si 8.64 -3.33 27.76", "Si 4.82 -3.32 27.77", "Si 4.80 9.43 27.85", "Si 2.88 3.08 27.86", "Si 10.58 -3.84 28.98", "Si 6.73 -3.95 29.00", "Si 8.58 2.49 29.01", "Si 6.79 8.89 29.01", "Si 4.86 2.51 29.03", "Si 2.81 8.79 29.03", "Si 10.59 -6.17 29.34", "Si 6.73 -6.31 29.37", "Si 6.74 6.57 29.38", "Si 8.64 0.19 29.44", "Si 4.81 0.20 29.44", "Si 2.87 6.44 29.46", "Si 8.69 -6.85 30.57", "Si 4.78 -6.87 30.57", "Si 4.87 5.93 30.65", "Si 8.60 5.89 30.66", "Si 6.72 -0.39 30.68", "Si 2.88 -0.28 30.72", "Si 2.19 10.03 30.98", "Si 7.43 10.06 30.98", "Si 7.96 3.62 31.01", "Si 5.49 3.65 31.02", "Si 6.73 -2.73 31.02", "Si 10.58 -2.64 31.02", "Si 4.79 -3.28 32.23", "Si 8.66 -3.28 32.23", "Si 4.75 -5.62 32.55", "Si 8.71 -5.61 32.56", "Si 4.83 7.30 32.57", "Si 8.62 7.16 32.65", "Si 6.72 0.80 32.76", "Si 2.82 8.60 32.76", "Si 6.78 8.66 32.78", "Si 2.88 1.02 32.78", "Si 8.54 2.30 32.92", "Si 4.90 2.31 32.92", "Si 10.58 -6.59 33.46", "Si 6.73 -6.16 33.56"]}, "notes_on_the_results": {"doubts": ["Few or none of the search's random starts led straight to this form, so a lower one may well exist.", "On the final mesh the cleaved cell has a force of 0.5 eV/Å left.", "The bicrystal was relaxed, and its form chosen, in an electronic state 0.31 eV above the one whose energy is given.", "In r²SCAN, HSE06 and PBEsol the bicrystal is spin-polarised.", "In r²SCAN and HSE06 the cleaved cell is spin-polarised."]}, "run_times": ["search for the boundary's low forms, on Tersoff's potential for silicon (in LAMMPS) and the learned potential PET-MAD, 2 runs: 1,203 to 1,603 s each on 16 vCPUs (AMD EPYC, Intel Xeon).", "search for the boundary's low forms, on Kumagai's potential for silicon (in LAMMPS) and the learned potential PET-MAD, 2 runs: 1,221 to 1,629 s each on 16 vCPUs (AMD EPYC).", "r²SCAN relaxation of the bulk, in our DFT code (2 atoms): 4 s on 16 vCPUs (AMD EPYC).", "r²SCAN relaxation of one form of the boundary, with single points of it and of the perfect crystal, in our DFT code, 3 runs (244 to 248 atoms): 120 to 193 s each on 32 vCPUs (AMD EPYC, AMD EPYC 9755).", "r²SCAN relaxation of one form of the boundary, with single points of it and of the perfect crystal, in our DFT code, 3 runs (114 to 122 atoms): 106 to 200 s each on 16 vCPUs (AMD EPYC 9755, Intel Xeon).", "r²SCAN single points of the bicrystal and the perfect crystal, in our DFT code, 3 runs (244 to 248 atoms): 262 to 592 s each on 32 vCPUs (AMD EPYC 9755).", "search for the weakest cut, on the learned potential PET-MAD (244 atoms): 359 s on 16 vCPUs (AMD EPYC).", "r²SCAN relaxation and single point of the cleaved cell, in our DFT code, 2 runs (244 atoms): 1,847 to 2,861 s each on 32 vCPUs (AMD EPYC 9755, Intel Xeon).", "HSE06 relaxation of the bulk, in our DFT code (2 atoms): 17 s on 16 vCPUs (AMD EPYC).", "HSE06 single points of the bicrystal and the perfect crystal, in our DFT code (244 atoms): 59 s on one H100.", "HSE06 single point of the cleaved cell, in our DFT code (244 atoms): 52 s on one H100.", "PBEsol relaxation of the bulk, in our DFT code (2 atoms): 4 s on 16 vCPUs (AMD EPYC).", "PBEsol single points of the bicrystal and the perfect crystal, in our DFT code (244 atoms): 406 s on 32 vCPUs (Intel Xeon).", "PBEsol single point of the cleaved cell, in our DFT code (244 atoms): 174 s on 32 vCPUs (Intel Xeon).", "search for the perfect crystal's weakest flat cut, on the learned potential PET-MAD (52 atoms): 31 s on 8 vCPUs (AMD EPYC).", "r²SCAN relaxation and single point of the cleaved cell, in our DFT code (52 atoms): 458 s on 16 vCPUs (Intel Xeon).", "r²SCAN relaxation and single point of the cleaved cell, in our DFT code (18 atoms): 113 s on 8 vCPUs (Intel Xeon)."]}